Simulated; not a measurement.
{"formula": "Ba3Pd3Al", "space_group": "Cmcm", "property": "plasma frequency and Fermi velocity", "method": {"name": "r²SCAN", "program": "The DFT code and BoltzTraP2 26.3.1", "known_error": "In our tests on 28 metals, its plasma frequencies missed the measured ones by 13% in the median and were mostly too high, most of all in the magnets Fe and FeSn, at 1.7 and 2.6 times the measured."}, "notes": ["BoltzTraP2 interpolated the bands from 1656 irreducible k-points. The sums over the Fermi surface are at 300 K, without spin–orbit coupling. The plasma frequency is Drude's, unscreened. All electrons are taken to have one mean free path λ, which isn't calculated. Correlations that make electrons heavier are left out."], "values": {"plasma_frequency_eV": 2.15, "rms_fermi_velocity_1e5_m_per_s": 2.85, "resistivity_times_mean_free_path_1e-16_ohm_m2": 34.0, "lowest_plasma_frequency_eV": 1.36, "highest_plasma_frequency_eV": 2.95, "resistivity_times_mean_free_path_along_best_axis_1e-16_ohm_m2": 20.5, "resistivity_times_mean_free_path_along_worst_axis_1e-16_ohm_m2": 62.7}, "structure": {"cell": {"a": 4.329, "b": 12.026, "c": 15.24}, "sites": [["Ba", "4c", 0, 0.002, 0.25], ["Ba", "8f", 0, 0.2759, 0.1069], ["Pd", "4c", 0, 0.6911, 0.25], ["Pd", "8f", 0, 0.4396, 0.5786], ["Al", "4a", 0, 0, 0]], "relaxed_in": "r²SCAN", "starting_structure": "a guess, made by putting other elements into a known structure and scaling its cell"}, "ground_state": {"method": "r²SCAN", "program": "dft", "energy_above_hull_meV_per_atom": 52, "magnetic_order": "none"}, "notes_on_the_results": {"notes": ["The plasma frequency is 2.95 eV along a, 1.80 along c and 1.36 along b, with a root mean square of 2.15. On their own k-mesh, these sums have 0.62 states per eV and atom at the Fermi level.", "The resistivity times λ is 20.5 × 10⁻¹⁶ Ω m² along a, 42.4 along c and 62.7 along b, with a harmonic mean of 34.0."]}, "run_times": {"this_property": ["r²SCAN single point with band energies, 10 runs (14 atoms, 180 k-points): from 15 s (bands at 50 k-points) to 2.2 min (bands at 320 k-points) on 16 vCPUs (Intel Xeon), summing to 9.0 min.", "BoltzTraP2, band interpolation and Boltzmann transport, 5 runs (14 atoms, 9 bands): from 2 s (50 irreducible k-points) to 17 s (1,656 irreducible k-points) on 4 vCPUs (AMD EPYC), summing to 27 s.", "Together these used 2.4 vCPU-hours."]}}